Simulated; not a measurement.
{"material": "Pm-3m BaMoO₃(100) on I4₁/amd HfSiO₄(110)", "family": "metals on semiconductors and insulators", "design": {"substrate": "HfSiO4", "film": "BaMoO3", "fit": 1}, "method": "One abrupt interface between two stoichiometric slabs in vacuum, at 0 K, with the film strained to the substrate. Each crystal was relaxed beforehand in r²SCAN+rVV10 in VASP. The learned potential PET-MAD ranked its faces and endings, and with D3 chose the arrangement, and but for a ferromagnet set the film's thinning and inner displacements and each slab's far face, which DFT holds as they are. r²SCAN+rVV10 in our DFT code (PAW, 480 eV, dipole correction) relaxed up to 6 Å on each side of the interface, and the same atoms of each slab alone, for up to three pairs of endings. The values are those of the pair with the highest work of separation less what its two cuts cost in the potential. Band edges are those of the unstrained bulk crystals in HSE06, plus any spin–orbit shift from r²SCAN in VASP, lined up by the atoms' potentials in each slab's middle, and followed to the interface along any field there.", "check_against_measurements": {"summary": "The barriers were compared with published measurements on 249 pairs, whatever face was measured and with a pair's two barriers related by its measured gap, and were 0.45 eV off for electrons and 0.53 for holes (root mean square), with the largest misses on wide gaps. Their differences between two substrates under one metal beat predicting none, though for electrons only narrowly without the gaps of over 5 eV, but those between two metals on one substrate didn't: they were 0.44 eV off against 0.38, though 70% of those measured at 0.2 eV or more had the right sign. The works were compared with those of 62 pairs, mostly from liquid drops on ceramics or glass and then raised by 28% (the median by which the solid metals' calculated surface energies exceed their liquids' measured surface tensions), and were 0.76 J/m² too high on average, most of all on nitrides, SiC and diamond, and their differences were worse than predicting none (1.04 against 0.54 J/m²). The dipole is unchecked. Where two metals' barriers were calculated to differ by 0.65 eV or more, the measured difference was typically a third of that, so a ranking of metals is the calculation's, and may not hold in real contacts. The 25 electron barriers that were calculated at 0.6 eV or less, with 1.5 eV or more for holes, were 0.5 eV too low on average. About a fifth of the library was added after this comparison: most of its magnets, ordered alloys and semimetals, every crystal of over 24 atoms, and those with Pr, Nd or a noble gas. Eleven electron barriers with those metals, seven of them Cr's, were then 0.77 eV off, or 0.43 without Cr on BN, which was 2.2 eV too low. Three more were stopped unfinished.", "properties": {"electron barrier": {"bar": "missed, with an error in a change of substrate of 0.63 eV, against a bar of 0.40 and 1.31 for predicting no change", "least_change_taken_as_resolved": "0.65 eV"}, "hole barrier": {"bar": "missed, with an error in a change of substrate of 0.80 eV, against a bar of 0.40 and 1.71 for predicting no change", "least_change_taken_as_resolved": "0.8 eV"}}, "failed": {"a barrier's change between two metals on one substrate": "an error of 0.44 eV, against a bar of 0.40 and 0.38 for predicting no change", "work of separation": "an error in a change of 1.04 J/m², against a bar of 0.45 and 0.54 for predicting no change"}}, "known_limit": "Against measurements of liquid metals on crystals with a gap, this method's works of separation did worse than predicting no change. They are those of ideal, clean faces, and can be many times the measured ones, above all on diamond, SiC and nitrides. Where a line on other endings gives only their values, their warnings weren't printed. Such an ending may have a field, charge in its bands, next to no gap or rearranged atoms, as about half of those in a test of junctions did.", "warnings": ["Nothing tests whether the two crystals would react, or whether this interface could be grown. Other faces, endings or oxygen contents can give very different values."], "substrate": {"formula": "HfSiO4", "space_group": "I4_1/amd", "lattice_lengths_A": [6.557, 6.557, 5.963], "face": "(110)", "cells_in_the_ending": 1, "outer_planes_before_relaxing": "O₂, HfSi at 0.9 Å, O₂ at 1.7 Å, O₂ at 2.3 Å", "hse06_gap_eV": 7.29, "spin_orbit_coupling_included": true, "bare_ionisation_energy_eV": 9.47, "bare_electron_affinity_eV": 2.18}, "film": {"formula": "BaMoO3", "space_group": "Pm-3m", "lattice_lengths_A": [4.03, 4.03, 4.03], "face": "(100)", "cells_in_the_ending": 1, "outer_planes_before_relaxing": "MoO₂, BaO at 2.0 Å", "bare_work_function_eV": 3.36}, "fit": "5 cells of BaMoO₃(100) on 3 of HfSiO₄(110), with [011] along [001], in 82.9 Å² and 219 atoms; the film is strained by +4.6% and −2.4% in the plane and −0.5% along its normal", "values": {"electron_barrier_eV": 2.2, "hole_barrier_eV": 5.09, "work_of_separation_J_per_m2": 1.12, "shortest_distance_across_A": 2.09, "interface_dipole_eV": -1.02}, "standard_errors": {}, "definitions": {"electron_barrier_eV": "The substrate's conduction edge less the Fermi level.", "hole_barrier_eV": "The Fermi level less the substrate's valence edge.", "work_of_separation_J_per_m2": "The energy to part the interface into two relaxed slabs, with the film still strained.", "shortest_distance_across_A": "The shortest distance between an atom of the substrate and one of the film.", "interface_dipole_eV": "How far joining raises the film's levels against the substrate's, from where a common vacuum level puts them."}, "search": ["the learned potential PET-MAD, with D3's dispersion, relaxed 32 placings of 2 pairs of endings, and has a work of separation of 1.31 J/m² for this one", "HfSiO₄ ends, before relaxing and in one cell of its face, in O₂, HfSi at 0.9 Å, O₂ at 1.7 Å, O₂ at 2.3 Å", "BaMoO₃ ends, before relaxing and in one cell of its face, in MoO₂, BaO at 2.0 Å"], "other_endings": ["in the same DFT with BaMoO₃ ending in BaO, MoO₂ at 2.0 Å, which ranks 0.50 J/m² behind: electron barrier 1.21 eV, hole barrier 6.08 eV, dipole −2.54 eV and work of separation 0.61 J/m²"], "bonding": "shortest distance across 2.09 Å (O–Hf, the film's atom first); contacts within 1.17 times their covalent radii and 0.7 Å of both atoms' shortest: O–Hf 1.2 per nm² at 2.09 Å, Mo–O 4.8 per nm² at 2.11–2.15 Å", "structure": {"cell_A": [[3.225, 5.015, 0.0], [-13.312, 5.015, 0.0], [0.0, 0.0, 43.2]], "symbols": "O O Hf Si O O O O Hf Si O O O O Hf Si O O O O Hf Si O O O O Hf Si O O O O Hf Si O O O O Hf Si O O O O Hf Si O O O O Hf Si O O O O Hf Si O O O O Hf Si O O O O Hf Si O O O O Hf Si O O O O Hf Si O O O O Hf Si O O O O Hf Si O O O O Hf Si O O O O Hf Si O O O O Hf Si O O O O Hf Si O O O O Hf Si O O O O Hf Si O O O O Hf Si O O O O Hf Si O O Ba O Mo O O Ba O Mo O O Ba O Mo O O Ba O Mo O O Ba O Mo O O Ba O Mo O O Ba O Mo O O Ba O Mo O O Ba O Mo O O Ba O Mo O O Ba O Mo O O Ba O Mo O O Ba O Mo O O Ba O Mo O O Ba O Mo O O", "substrate_atoms": 144, "positions_from_the_learned_potential_A": [[-3.63, 6.09, 6.55], [-8.72, 8.94, 6.53], [-5.05, 5.01, 7.59], [-3.43, 7.52, 7.33], [-4.78, 7.23, 8.28], [-7.61, 7.83, 8.3], [-6.48, 5.44, 8.98], [-9.13, 4.59, 8.99], [-6.19, 7.52, 9.8], [-2.29, 5.02, 9.83], [-7.93, 6.38, 10.69], [-7.66, 3.65, 10.68], [-7.19, 8.67, 11.28], [-5.18, 6.38, 11.28], [-6.66, 2.51, 12.14], [-5.04, 5.02, 12.14], [-11.86, 4.57, 13.0], [-3.74, 5.46, 13.0], [-4.88, 7.96, 13.6], [-7.49, 7.08, 13.6], [-2.29, 5.02, 14.46], [-6.19, 7.52, 14.46], [-9.55, 3.88, 15.32], [-6.05, 6.15, 15.32], [-3.29, 6.15, 15.92], [-9.08, 8.89, 15.92], [-5.04, 5.02, 16.78], [-6.66, 2.51, 16.78], [-4.74, 7.08, 17.64], [-7.64, 7.96, 17.64], [-6.5, 5.46, 18.24], [-9.1, 4.57, 18.24], [-6.19, 7.52, 19.1], [-2.29, 5.02, 19.1], [-7.94, 6.38, 19.97], [-7.67, 3.67, 20.01], [-7.24, 8.71, 20.54], [-5.18, 6.38, 20.61], [-3.43, 7.52, 21.44], [-5.04, 5.01, 21.46], [-11.88, 4.59, 22.34], [-3.74, 5.44, 22.35], [-4.84, 7.84, 23.0], [-7.49, 7.18, 22.8], [-7.9, 5.03, 23.61], [-6.28, 7.62, 23.81], [-9.4, 4.04, 24.54], [-6.63, 6.29, 24.76], [-9.14, 6.09, 6.55], [-0.93, 3.93, 6.53], [-10.56, 5.01, 7.59], [-8.94, 7.52, 7.33], [-10.29, 7.23, 8.28], [0.19, 2.81, 8.3], [-11.99, 5.44, 8.98], [1.9, 4.59, 8.99], [1.61, 2.51, 9.8], [-7.8, 5.02, 9.83], [-0.13, 1.36, 10.69], [-9.95, 8.67, 10.68], [0.61, 3.65, 11.28], [-10.69, 6.38, 11.28], [-8.94, 7.52, 12.14], [-10.56, 5.02, 12.14], [-0.84, 4.57, 13.0], [-9.25, 5.46, 13.0], [-10.4, 7.96, 13.6], [0.31, 2.07, 13.6], [-7.8, 5.02, 14.46], [1.61, 2.51, 14.46], [1.47, 3.88, 15.32], [-11.56, 6.15, 15.32], [-8.8, 6.15, 15.92], [-1.28, 3.88, 15.92], [-10.56, 5.02, 16.78], [-8.94, 7.52, 16.78], [-10.25, 7.08, 17.64], [0.16, 2.95, 17.64], [-12.01, 5.46, 18.24], [1.92, 4.57, 18.24], [1.61, 2.51, 19.1], [-7.8, 5.02, 19.1], [-0.13, 1.35, 19.98], [-9.96, 8.68, 19.98], [0.65, 3.6, 20.62], [-10.74, 6.43, 20.62], [-8.97, 7.56, 21.41], [-10.62, 5.04, 21.43], [-0.82, 4.55, 22.23], [-9.27, 5.48, 22.23], [-10.34, 7.96, 23.07], [0.25, 2.06, 23.07], [-10.09, 10.03, 23.87], [-11.7, 7.52, 23.88], [1.4, 3.96, 24.59], [-11.48, 6.06, 24.59], [-1.34, 1.08, 6.55], [-6.44, 3.93, 6.53], [0.47, 5.01, 7.59], [-1.14, 2.51, 7.33], [-2.49, 2.21, 8.28], [-5.32, 2.81, 8.3], [-0.97, 5.44, 8.98], [-3.61, 4.59, 8.99], [-3.9, 2.51, 9.8], [-0.0, 0.0, 9.83], [-2.42, 6.38, 10.69], [-2.15, 3.65, 10.68], [-4.91, 3.65, 11.28], [-2.89, 1.36, 11.28], [-1.14, 2.51, 12.14], [0.47, 5.02, 12.14], [-6.35, 4.57, 13.0], [1.77, 5.46, 13.0], [-2.6, 2.95, 13.6], [-5.2, 2.07, 13.6], [3.22, 5.02, 14.46], [-3.9, 2.51, 14.46], [-4.04, 3.88, 15.32], [-0.54, 6.15, 15.32], [-1.0, 1.14, 15.92], [-6.8, 3.88, 15.92], [0.47, 5.02, 16.78], [-1.14, 2.51, 16.78], [-2.45, 2.07, 17.64], [-5.35, 2.95, 17.64], [-0.98, 5.46, 18.24], [-3.59, 4.57, 18.24], [-3.9, 2.51, 19.1], [3.22, 5.02, 19.1], [-2.42, 6.36, 20.01], [-2.15, 3.65, 19.97], [-4.91, 3.65, 20.61], [-2.85, 1.32, 20.55], [-1.12, 2.47, 21.41], [0.53, 4.99, 21.43], [-6.35, 4.59, 22.35], [1.79, 5.44, 22.34], [-2.6, 2.85, 22.8], [-5.25, 2.19, 23.01], [-2.19, 4.99, 23.61], [-3.81, 2.41, 23.81], [-3.47, 3.74, 24.76], [-0.69, 5.99, 24.54], [-5.04, 5.02, 36.56], [-3.43, 7.52, 36.67], [-3.43, 7.52, 34.68], [-3.07, 5.51, 34.69], [-5.41, 7.02, 34.69], [-5.05, 5.01, 32.64], [-6.66, 2.51, 32.65], [-3.43, 7.52, 30.71], [-3.06, 5.51, 30.69], [-5.41, 7.03, 30.69], [-5.05, 5.01, 28.65], [-3.43, 7.52, 28.75], [-6.66, 2.51, 26.87], [-3.08, 5.56, 26.73], [-5.36, 7.08, 26.86], [-9.72, 8.02, 36.56], [-11.34, 5.51, 36.67], [-11.34, 5.52, 34.68], [-7.75, 8.52, 34.69], [-10.09, 10.03, 34.69], [-9.73, 8.02, 32.64], [-11.34, 5.52, 32.65], [-11.35, 5.53, 30.63], [-7.75, 8.54, 30.67], [-10.09, 10.03, 30.63], [-9.72, 8.07, 28.53], [-11.34, 5.48, 28.61], [-11.19, 5.57, 26.6], [-7.71, 8.57, 26.67], [-13.31, 5.02, 26.01], [-8.99, 4.01, 36.56], [-7.38, 6.52, 36.67], [-7.38, 6.52, 34.68], [-7.02, 4.51, 34.69], [-9.36, 6.02, 34.69], [-9.0, 4.01, 32.64], [-7.38, 6.52, 32.65], [-7.4, 6.53, 30.66], [-7.02, 4.52, 30.69], [-9.37, 6.04, 30.66], [-9.01, 4.07, 28.62], [-7.42, 6.54, 28.71], [-7.32, 6.56, 26.74], [-7.01, 4.46, 26.73], [-9.3, 6.07, 26.64], [-1.09, 6.02, 36.56], [-2.7, 3.51, 36.67], [-2.7, 3.51, 34.68], [-2.34, 1.5, 34.69], [-4.68, 3.01, 34.69], [-1.1, 6.01, 32.64], [-2.7, 3.51, 32.65], [-2.69, 3.5, 30.66], [-2.33, 1.49, 30.67], [-4.68, 3.0, 30.69], [-1.08, 5.96, 28.62], [-2.66, 3.49, 28.71], [-2.77, 3.48, 26.74], [-2.37, 1.45, 26.67], [-4.73, 2.96, 26.87], [-0.36, 2.01, 36.56], [1.25, 4.51, 36.67], [1.25, 4.51, 34.68], [-11.7, 7.52, 34.69], [-0.73, 4.01, 34.69], [-0.37, 2.0, 32.64], [1.25, 4.51, 32.65], [1.26, 4.5, 30.63], [-11.7, 7.52, 30.63], [-0.72, 3.99, 30.66], [-0.38, 1.95, 28.53], [1.25, 4.55, 28.61], [1.1, 4.47, 26.6], [-11.7, 7.52, 26.79], [-0.79, 3.96, 26.64]], "relaxed_positions_A": [[-3.63, 6.09, 6.55], [-8.72, 8.94, 6.53], [-5.05, 5.01, 7.59], [-3.43, 7.52, 7.33], [-4.78, 7.23, 8.28], [-7.61, 7.83, 8.3], [-6.48, 5.44, 8.98], [-9.13, 4.59, 8.99], [-6.19, 7.52, 9.8], [-2.29, 5.02, 9.83], [-7.93, 6.38, 10.69], [-7.66, 3.65, 10.68], [-7.19, 8.67, 11.28], [-5.18, 6.38, 11.28], [-6.66, 2.51, 12.14], [-5.04, 5.02, 12.14], [-11.86, 4.57, 13.0], [-3.74, 5.46, 13.0], [-4.88, 7.96, 13.6], [-7.49, 7.08, 13.6], [-2.29, 5.02, 14.46], [-6.19, 7.52, 14.46], [-9.55, 3.88, 15.32], [-6.05, 6.15, 15.32], [-3.29, 6.15, 15.92], [-9.08, 8.89, 15.92], [-5.04, 5.02, 16.78], [-6.66, 2.51, 16.78], [-4.74, 7.08, 17.64], [-7.64, 7.96, 17.64], [-6.5, 5.46, 18.24], [-9.1, 4.57, 18.24], [-6.19, 7.52, 19.1], [-2.29, 5.02, 19.1], [-7.94, 6.4, 19.94], [-7.66, 3.65, 19.97], [-7.21, 8.7, 20.54], [-5.18, 6.38, 20.58], [-3.43, 7.52, 21.43], [-5.04, 5.02, 21.44], [-11.88, 4.58, 22.29], [-3.73, 5.44, 22.3], [-4.83, 7.87, 22.96], [-7.51, 7.19, 22.82], [-7.86, 5.05, 23.66], [-6.24, 7.62, 23.78], [-9.4, 4.04, 24.5], [-6.44, 6.24, 24.65], [-9.14, 6.09, 6.55], [-0.93, 3.93, 6.53], [-10.56, 5.01, 7.59], [-8.94, 7.52, 7.33], [-10.29, 7.23, 8.28], [0.19, 2.81, 8.3], [-11.99, 5.44, 8.98], [1.9, 4.59, 8.99], [1.61, 2.51, 9.8], [-7.8, 5.02, 9.83], [-0.13, 1.36, 10.69], [-9.95, 8.67, 10.68], [0.61, 3.65, 11.28], [-10.69, 6.38, 11.28], [-8.94, 7.52, 12.14], [-10.56, 5.02, 12.14], [-0.84, 4.57, 13.0], [-9.25, 5.46, 13.0], [-10.4, 7.96, 13.6], [0.31, 2.07, 13.6], [-7.8, 5.02, 14.46], [1.61, 2.51, 14.46], [1.47, 3.88, 15.32], [-11.56, 6.15, 15.32], [-8.8, 6.15, 15.92], [-1.28, 3.88, 15.92], [-10.56, 5.02, 16.78], [-8.94, 7.52, 16.78], [-10.25, 7.08, 17.64], [0.16, 2.95, 17.64], [-12.01, 5.46, 18.24], [1.92, 4.57, 18.24], [1.61, 2.51, 19.1], [-7.8, 5.02, 19.1], [-0.14, 1.36, 19.95], [-9.95, 8.67, 19.95], [0.65, 3.61, 20.59], [-10.74, 6.42, 20.59], [-8.96, 7.56, 21.42], [-10.59, 5.03, 21.43], [-0.85, 4.54, 22.22], [-9.24, 5.49, 22.22], [-10.34, 7.97, 23.01], [0.25, 2.06, 23.01], [-10.09, 10.03, 23.84], [-11.7, 7.52, 23.83], [1.38, 3.97, 24.51], [-11.47, 6.06, 24.51], [-1.34, 1.08, 6.55], [-6.44, 3.93, 6.53], [0.47, 5.01, 7.59], [-1.14, 2.51, 7.33], [-2.49, 2.21, 8.28], [-5.32, 2.81, 8.3], [-0.97, 5.44, 8.98], [-3.61, 4.59, 8.99], [-3.9, 2.51, 9.8], [-0.0, 0.0, 9.83], [-2.42, 6.38, 10.69], [-2.15, 3.65, 10.68], [-4.91, 3.65, 11.28], [-2.89, 1.36, 11.28], [-1.14, 2.51, 12.14], [0.47, 5.02, 12.14], [-6.35, 4.57, 13.0], [1.77, 5.46, 13.0], [-2.6, 2.95, 13.6], [-5.2, 2.07, 13.6], [3.22, 5.02, 14.46], [-3.9, 2.51, 14.46], [-4.04, 3.88, 15.32], [-0.54, 6.15, 15.32], [-1.0, 1.14, 15.92], [-6.8, 3.88, 15.92], [0.47, 5.02, 16.78], [-1.14, 2.51, 16.78], [-2.45, 2.07, 17.64], [-5.35, 2.95, 17.64], [-0.98, 5.46, 18.24], [-3.59, 4.57, 18.24], [-3.9, 2.51, 19.1], [3.22, 5.02, 19.1], [-2.43, 6.38, 19.97], [-2.14, 3.64, 19.94], [-4.9, 3.65, 20.58], [-2.88, 1.33, 20.54], [-1.12, 2.47, 21.42], [0.5, 5.0, 21.43], [-6.36, 4.59, 22.3], [1.79, 5.45, 22.29], [-2.58, 2.84, 22.82], [-5.26, 2.17, 22.96], [-2.23, 4.98, 23.66], [-3.85, 2.41, 23.78], [-3.65, 3.79, 24.65], [-0.69, 5.99, 24.5], [-5.04, 5.02, 36.45], [-3.43, 7.52, 36.55], [-3.43, 7.52, 34.56], [-3.06, 5.52, 34.57], [-5.41, 7.02, 34.58], [-5.05, 5.01, 32.53], [-6.65, 2.51, 32.54], [-3.43, 7.52, 30.59], [-3.07, 5.51, 30.58], [-5.42, 7.02, 30.58], [-5.04, 5.02, 28.55], [-3.43, 7.52, 28.63], [-6.66, 2.51, 26.74], [-3.08, 5.55, 26.57], [-5.38, 7.07, 26.77], [-9.72, 8.03, 36.45], [-11.34, 5.51, 36.55], [-11.34, 5.52, 34.56], [-7.74, 8.52, 34.57], [-10.09, 10.03, 34.58], [-9.73, 8.02, 32.53], [-11.33, 5.52, 32.54], [-11.35, 5.52, 30.55], [-7.75, 8.53, 30.57], [-10.09, 10.03, 30.55], [-9.71, 8.06, 28.44], [-11.35, 5.47, 28.52], [-11.17, 5.54, 26.53], [-7.73, 8.58, 26.56], [-13.31, 5.02, 25.93], [-8.99, 4.01, 36.45], [-7.38, 6.52, 36.55], [-7.38, 6.52, 34.56], [-7.02, 4.51, 34.57], [-9.36, 6.02, 34.58], [-9.0, 4.01, 32.53], [-7.38, 6.52, 32.54], [-7.4, 6.53, 30.56], [-7.02, 4.52, 30.58], [-9.37, 6.03, 30.56], [-9.0, 4.05, 28.53], [-7.44, 6.53, 28.61], [-7.3, 6.54, 26.61], [-7.01, 4.48, 26.57], [-9.32, 6.05, 26.54], [-1.09, 6.02, 36.45], [-2.7, 3.51, 36.55], [-2.7, 3.51, 34.56], [-2.34, 1.5, 34.57], [-4.68, 3.01, 34.58], [-1.09, 6.01, 32.53], [-2.7, 3.51, 32.54], [-2.69, 3.5, 30.57], [-2.34, 1.5, 30.57], [-4.67, 3.01, 30.58], [-1.09, 5.98, 28.53], [-2.64, 3.5, 28.61], [-2.79, 3.49, 26.61], [-2.36, 1.45, 26.56], [-4.71, 2.96, 26.77], [-0.36, 2.01, 36.45], [1.25, 4.51, 36.55], [1.25, 4.51, 34.56], [-11.7, 7.52, 34.57], [-0.73, 4.01, 34.58], [-0.37, 2.0, 32.53], [1.25, 4.52, 32.54], [1.26, 4.51, 30.55], [-11.7, 7.52, 30.53], [-0.72, 4.0, 30.56], [-0.37, 1.97, 28.44], [1.26, 4.56, 28.52], [1.08, 4.49, 26.53], [-11.7, 7.52, 26.73], [-0.77, 3.98, 26.54]], "largest_force_eV_per_A": 0.072}, "run_times": ["structure search with the learned potential PET-MAD and D3 (219 atoms): 773 s on 16 vCPUs (AMD EPYC).", "r²SCAN+rVV10 potentials and edges of a bulk crystal in our DFT code (12 atoms): 7 s on 16 vCPUs (AMD EPYC).", "HSE06 band edges of a bulk crystal in our DFT code (12 atoms): 29 s on 16 vCPUs (Intel Xeon).", "r²SCAN+rVV10 relaxation of a slab in our DFT code, 5 runs (75 to 219 atoms): 101 to 1,390 s each on 16 vCPUs (AMD EPYC, Intel Xeon).", "r²SCAN+rVV10 single point of a slab in our DFT code, 5 runs (75 to 219 atoms): 33 to 419 s each on 16 vCPUs (AMD EPYC, Intel Xeon)."]}